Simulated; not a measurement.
{"material": "P6₃/mmc LiO(11-20) on F-43m TmNiSb(110)", "family": "junctions of semiconductors and insulators", "design": {"substrate": "TmNiSb", "film": "LiO", "fit": 1}, "method": "One abrupt interface between two stoichiometric slabs in vacuum, at 0 K, with the film strained to the substrate. Indices are on the axes of each space group's standard setting. Each crystal was relaxed beforehand in r²SCAN+rVV10 in VASP. The learned potential PET-MAD ranked its faces and endings, and with D3 chose the arrangement, and but for magnetic metals and some other magnets set the film's thinning and inner displacements and each slab's far face, which DFT holds as they are. r²SCAN+rVV10 in our DFT code (PAW, 480 eV, dipole correction) relaxed up to 6 Å on each side of the interface, and the same atoms of each slab alone, for up to three pairs of endings. The values are those of the pair with the highest work of separation less the cost of its two cuts, which is the potential's less what the bare slabs gain in DFT. Band edges are those of the unstrained bulk crystals in HSE06, plus any spin–orbit shift from r²SCAN in VASP, lined up by the atoms' potentials in each slab's middle, and followed to the interface along any field there.", "check_against_measurements": {"summary": "The valence offsets were compared with published measurements on 103 pairs, whatever face was measured, and the conduction offsets on 40, many of them derived from measured gaps. They were 0.91 and 0.93 eV off (root mean square). Half of the valence offsets were within 0.38 eV, but 19 missed by over 1 eV, and the worst by 3.9 eV. Sorted afterwards, those with a face that is said to be made neutral by a partly filled plane, or with a warning of a field, did no better than predicting no change, and those with a gap of over 6 eV were about 1.2 eV off. The work and the dipole are unchecked. About a fifth of the library was added after this comparison: most of its magnets, ordered alloys and semimetals, every crystal of over 24 atoms, and those with Pr, Nd or a noble gas.", "properties": {"valence offset": {"bar": "missed, with a mean error in a change of 0.92 eV, against a bar of 0.35 and 1.76 for predicting no change", "least_change_taken_as_resolved": "0.95 eV"}, "conduction offset": {"bar": "missed, with a mean error in a change of 0.70 eV, against a bar of 0.35 and 1.42 for predicting no change", "least_change_taken_as_resolved": "0.95 eV"}}}, "known_limit": "Where our DFT code holds a lanthanide's 4f shell in the core, it uses pslibrary's PAW files with an added f projector. That projector was set by agreement with VASP, so a repeat in VASP isn't wholly independent.", "warnings": ["The 4f electrons of Tm are held in the core, as for a trivalent atom, by pslibrary's PAW files with an added f projector that was set by agreement with VASP.", "Nothing tests how far the two crystals would react in time, or whether this interface could be grown. Other faces, endings or oxygen contents can give very different values."], "caution": "Some of these results are doubtful; see the notes after them.", "substrate": {"formula": "TmNiSb", "space_group": "F-43m", "lattice_lengths_A": [6.233, 6.233, 6.233], "face": "(110)", "cells_in_the_ending": 1, "outer_planes_before_relaxing": "TmNiSb, TmNiSb at 2.2 Å", "on_the_relaxed_bare_face": "each element's outermost atom lies at a depth of 0.0 Å for Sb, 0.1 Å for Tm and 0.3 Å for Ni", "hse06_gap_eV": 0.38, "r2scan_rvv10_gap_without_spin_orbit_coupling_eV": 0.36, "spin_orbit_coupling_included": true, "bare_ionisation_energy_eV": 3.9, "bare_electron_affinity_eV": 3.52}, "film": {"formula": "LiO", "space_group": "P6_3/mmc", "lattice_lengths_A": [3.1, 3.1, 7.562], "face": "(11-20)", "cells_in_the_ending": 1, "outer_planes_before_relaxing": "Li₄O₄, Li₄O₄ at 1.6 Å", "on_the_relaxed_bare_face": "each element's outermost atom lies at a depth of 0.0 Å for Li and 0.1 Å for O", "note": "The lattice lengths are the unstrained crystal's, and the bare levels the strained film's.", "hse06_gap_eV": 4.36, "r2scan_rvv10_gap_without_spin_orbit_coupling_eV": 2.72, "spin_orbit_coupling_included": false, "bare_ionisation_energy_eV": 6.09, "bare_electron_affinity_eV": 1.73}, "fit": "2 cells of LiO(11-20) on 3 of TmNiSb(110), with [0001] along [1-1-2], in 82.4 Å² and 266 atoms; the film is strained by +0.9% and +0.5% in the plane and −0.1% along its normal", "values": {"valence_offset_eV": -3.32, "conduction_offset_eV": 0.66, "work_of_separation_J_per_m2": 3.81, "shortest_distance_across_A": 2.04, "interface_dipole_eV": -1.13, "alignment": "straddling (type I), with the lower conduction edge in TmNiSb and the higher valence edge in TmNiSb"}, "standard_errors": {}, "definitions": {"valence_offset_eV": "The film's valence edge less the substrate's.", "conduction_offset_eV": "The film's conduction edge less the substrate's.", "work_of_separation_J_per_m2": "The energy to part the interface into two relaxed slabs, with the film still strained.", "shortest_distance_across_A": "The shortest distance between an atom of the substrate and one of the film.", "interface_dipole_eV": "How far joining raises the film's levels against the substrate's, from where a common vacuum level puts them."}, "search": ["the learned potential PET-MAD, with D3's dispersion, relaxed 32 placings, and has a work of separation of 3.74 J/m² for this one", "TmNiSb ends, before relaxing and in one cell of its face, in TmNiSb, TmNiSb at 2.2 Å", "LiO ends, before relaxing and in one cell of its face, in Li₄O₄, Li₄O₄ at 1.6 Å", "the potential has no spin, and was given Y in place of Tm"], "other_endings": [], "bonding": "shortest distance across 2.04 Å (O–Ni, the film's atom first); contacts within 1.17 times their covalent radii and 0.7 Å of both atoms' shortest: O–Ni 3.6 per nm² at 2.04–2.19 Å, O–Tm 10.9 per nm² at 2.08–2.40 Å, O–Sb 1.2 per nm² at 2.26 Å, Li–Ni 2.4 per nm² at 2.59–2.81 Å, Li–Tm 2.4 per nm² at 2.76–2.81 Å, Li–Sb 1.2 per nm² at 2.95 Å", "structure": {"cell_A": [[4.408, 6.233, 0.0], [-8.815, 6.233, 0.0], [0.0, 0.0, 51.2]], "symbols": "Tm Ni Sb Tm Ni Sb Tm Ni Sb Tm Ni Sb Tm Ni Sb Tm Ni Sb Tm Ni Sb Tm Ni Sb Tm Ni Sb Tm Ni Sb Tm Ni Sb Tm Ni Sb Tm Ni Sb Tm Ni Sb Tm Ni Sb Tm Ni Sb Tm Ni Sb Tm Ni Sb Tm Ni Sb Tm Ni Sb Tm Ni Sb Tm Ni Sb Tm Ni Sb Tm Ni Sb Tm Ni Sb Tm Ni Sb Tm Ni Sb Tm Ni Sb Tm Ni Sb Tm Ni Sb Li Li Li Li O O O O Li Li Li Li O O O O Li Li Li Li O O O O Li Li Li Li O O O O Li Li Li Li O O O O Li Li Li Li O O O O Li Li Li Li O O O O Li Li Li Li O O O O Li Li Li Li O O O O Li Li Li Li O O O O Li Li Li Li O O O O Li Li Li Li O O O O Li Li Li Li O O O O Li Li Li Li O O O O Li Li Li Li O O O O Li Li Li Li O O O O Li Li Li Li O O O O Li Li Li Li O O O O Li Li Li Li O O O O Li Li Li Li O O O O Li Li Li Li O O O O Li Li Li Li O O O O", "substrate_atoms": 90, "positions_from_the_learned_potential_A": [[-2.21, 9.4, 6.64], [-0.0, 7.72, 6.84], [-6.61, 6.29, 6.58], [-4.41, 6.24, 8.91], [-2.2, 10.88, 8.91], [-4.41, 9.36, 8.89], [-2.2, 9.35, 11.16], [-4.41, 7.79, 11.16], [-2.2, 6.23, 11.16], [-0.0, 6.23, 13.36], [-2.2, 10.91, 13.36], [-4.41, 9.35, 13.36], [-2.2, 9.35, 15.56], [-4.41, 7.79, 15.56], [-2.2, 6.23, 15.56], [-4.41, 6.23, 17.77], [-2.2, 10.91, 17.77], [-0.0, 9.35, 17.77], [-2.2, 9.35, 19.97], [-0.0, 7.79, 19.97], [-2.2, 6.23, 19.97], [-4.4, 6.25, 22.26], [-6.61, 4.69, 22.2], [-4.39, 9.36, 22.18], [-2.23, 9.35, 24.48], [-4.4, 7.73, 24.57], [-2.23, 6.24, 24.56], [-4.6, 6.52, 27.27], [-6.6, 4.71, 26.64], [-4.42, 9.49, 26.65], [2.2, 3.17, 6.64], [-4.41, 7.72, 6.84], [2.2, 6.29, 6.58], [0.0, 0.0, 8.91], [2.2, 4.65, 8.91], [-0.0, 3.13, 8.89], [-6.61, 9.35, 11.16], [0.0, 1.56, 11.16], [-6.61, 6.23, 11.16], [-4.41, 6.23, 13.36], [2.2, 4.67, 13.36], [0.0, 3.12, 13.36], [2.2, 3.12, 15.56], [0.0, 1.56, 15.56], [-6.61, 6.23, 15.56], [0.0, 0.0, 17.77], [2.2, 4.67, 17.77], [-4.41, 9.35, 17.77], [2.2, 3.12, 19.97], [-4.41, 7.79, 19.97], [-6.61, 6.23, 19.97], [0.02, 0.03, 22.25], [2.21, 4.7, 22.18], [0.0, 3.12, 22.21], [-6.54, 9.33, 24.39], [0.0, 1.55, 24.61], [-6.61, 6.24, 24.49], [-0.09, 0.11, 27.46], [2.13, 4.69, 26.53], [0.02, 3.37, 26.38], [-2.21, 3.17, 6.64], [-0.0, 1.49, 6.84], [-2.2, 6.29, 6.58], [0.0, 6.24, 8.91], [-2.2, 4.65, 8.91], [-4.41, 3.13, 8.89], [-2.2, 3.12, 11.16], [-0.0, 7.79, 11.16], [2.2, 6.23, 11.16], [-0.0, 0.0, 13.36], [-2.2, 4.67, 13.36], [0.0, 9.35, 13.36], [-2.2, 3.12, 15.56], [-0.0, 7.79, 15.56], [2.2, 6.23, 15.56], [0.0, 6.23, 17.77], [-2.2, 4.67, 17.77], [-0.0, 3.12, 17.77], [-2.2, 3.12, 19.97], [-0.0, 1.56, 19.97], [2.2, 6.23, 19.97], [-0.02, 6.25, 22.25], [-2.21, 4.68, 22.2], [-0.03, 9.36, 22.2], [-2.25, 3.11, 24.41], [-0.02, 7.8, 24.47], [2.23, 6.25, 24.44], [0.11, 6.59, 26.98], [-2.14, 4.67, 26.68], [-4.39, 3.47, 26.75], [-6.93, 5.16, 44.41], [-4.73, 8.28, 44.41], [1.22, 1.73, 44.62], [2.54, 5.48, 44.62], [-5.36, 10.13, 44.56], [0.3, 3.32, 44.58], [-0.58, 2.07, 44.57], [-4.48, 11.37, 44.57], [-0.32, 0.49, 43.11], [1.89, 3.6, 43.11], [-0.76, 3.13, 43.04], [-4.29, 10.31, 43.03], [1.17, 5.51, 43.14], [-6.22, 7.93, 43.14], [-7.1, 6.69, 43.14], [2.05, 6.76, 43.14], [-6.93, 5.16, 41.47], [-4.73, 8.28, 41.48], [-7.33, 7.78, 41.54], [2.28, 5.66, 41.54], [-5.52, 10.24, 41.52], [0.47, 3.21, 41.52], [-0.43, 1.96, 41.52], [-4.62, 11.48, 41.52], [-0.32, 0.49, 40.0], [1.88, 3.61, 40.0], [-0.69, 3.08, 40.0], [-4.36, 10.36, 40.0], [1.05, 5.59, 39.99], [-6.1, 7.85, 40.0], [-7.03, 6.62, 40.0], [1.98, 6.82, 40.0], [-6.94, 5.17, 38.45], [-4.73, 8.28, 38.45], [-7.3, 7.76, 38.45], [2.25, 5.68, 38.45], [-5.56, 10.26, 38.44], [0.51, 3.18, 38.45], [-0.42, 1.95, 38.45], [-4.64, 11.49, 38.45], [-0.32, 0.49, 36.9], [1.88, 3.61, 36.9], [-0.69, 3.08, 36.9], [-4.36, 10.36, 36.9], [1.05, 5.59, 36.9], [-6.1, 7.85, 36.9], [-7.03, 6.62, 36.9], [1.98, 6.82, 36.9], [-6.94, 5.17, 35.35], [-4.73, 8.28, 35.35], [-7.3, 7.76, 35.35], [2.25, 5.68, 35.35], [-5.56, 10.26, 35.35], [0.51, 3.18, 35.35], [-0.42, 1.95, 35.35], [-4.64, 11.49, 35.35], [-0.32, 0.49, 33.8], [1.88, 3.61, 33.8], [-0.69, 3.08, 33.8], [-4.36, 10.36, 33.8], [1.05, 5.59, 33.8], [-6.1, 7.85, 33.8], [-7.03, 6.62, 33.8], [1.98, 6.82, 33.8], [-6.88, 5.21, 32.34], [-4.81, 8.29, 32.4], [-7.34, 7.76, 32.31], [2.29, 5.69, 32.25], [-5.48, 10.26, 32.18], [0.46, 3.17, 32.31], [-0.43, 1.91, 32.25], [-4.61, 11.53, 32.29], [-0.2, 0.46, 30.65], [1.7, 3.51, 30.9], [-0.82, 2.98, 30.75], [-4.15, 10.47, 30.77], [1.04, 5.51, 30.66], [-6.03, 8.06, 30.77], [-6.88, 6.79, 30.76], [1.91, 6.78, 30.69], [-2.43, 1.76, 28.97], [-0.41, 4.81, 29.36], [-7.13, 7.85, 29.14], [2.44, 5.44, 29.35], [-4.54, 11.52, 29.33], [0.47, 3.11, 29.37], [-0.33, 1.85, 29.17], [2.09, 6.3, 27.76], [-2.53, 2.05, 44.41], [-0.32, 5.16, 44.41], [-3.18, 4.85, 44.62], [-1.87, 8.59, 44.62], [-0.95, 7.01, 44.56], [-4.1, 6.43, 44.58], [-4.99, 5.19, 44.57], [-0.07, 8.26, 44.57], [-4.73, 3.61, 43.11], [-2.52, 6.72, 43.11], [-5.17, 6.25, 43.04], [0.12, 7.19, 43.03], [-3.24, 8.63, 43.14], [-1.81, 4.81, 43.14], [-2.7, 3.57, 43.14], [-2.36, 9.87, 43.14], [-2.53, 2.05, 41.47], [-0.32, 5.16, 41.48], [-2.92, 4.66, 41.54], [-2.13, 8.77, 41.54], [-1.11, 7.12, 41.52], [-3.94, 6.32, 41.52], [-4.84, 5.08, 41.52], [-0.22, 8.37, 41.52], [-4.73, 3.61, 40.0], [-2.53, 6.72, 40.0], [-5.09, 6.2, 40.0], [0.04, 7.24, 40.0], [-3.36, 8.71, 39.99], [-1.69, 4.74, 40.0], [-2.62, 3.51, 40.0], [-2.43, 9.94, 40.0], [-2.53, 2.05, 38.45], [-0.32, 5.16, 38.45], [-2.89, 4.64, 38.45], [-2.16, 8.8, 38.45], [-1.16, 7.15, 38.44], [-3.89, 6.29, 38.45], [-4.82, 5.07, 38.45], [-0.23, 8.38, 38.45], [-4.73, 3.61, 36.9], [-2.53, 6.72, 36.9], [-5.09, 6.2, 36.9], [0.04, 7.24, 36.9], [-3.36, 8.71, 36.9], [-1.69, 4.74, 36.9], [-2.62, 3.51, 36.9], [-2.43, 9.94, 36.9], [-2.53, 2.05, 35.35], [-0.32, 5.16, 35.35], [-2.89, 4.64, 35.35], [-2.16, 8.8, 35.35], [-1.16, 7.15, 35.35], [-3.89, 6.29, 35.35], [-4.82, 5.07, 35.35], [-0.23, 8.38, 35.35], [-4.73, 3.61, 33.8], [-2.53, 6.72, 33.8], [-5.09, 6.2, 33.8], [0.04, 7.24, 33.8], [-3.36, 8.71, 33.8], [-1.69, 4.74, 33.8], [-2.62, 3.51, 33.8], [-2.43, 9.94, 33.8], [-2.55, 2.0, 32.31], [-0.33, 5.13, 32.3], [-2.89, 4.65, 32.29], [-2.13, 8.85, 32.22], [-1.12, 7.13, 32.17], [-3.91, 6.37, 32.31], [-4.77, 5.11, 32.21], [-0.22, 8.38, 32.17], [-4.68, 3.61, 30.8], [-2.67, 6.74, 30.88], [-5.06, 6.34, 30.73], [0.1, 7.21, 30.66], [-2.91, 8.81, 30.43], [-1.76, 4.77, 30.79], [-2.67, 3.55, 30.59], [-2.21, 10.13, 30.7], [-7.06, 5.24, 29.33], [-4.49, 8.38, 29.52], [-2.79, 5.05, 29.2], [-2.02, 7.94, 28.73], [-1.49, 5.83, 28.14], [-3.9, 6.6, 29.29], [-6.67, 6.37, 27.83], [-0.04, 8.34, 28.4]], "relaxed_positions_A": [[-2.21, 9.4, 6.64], [-0.0, 7.72, 6.84], [-6.61, 6.29, 6.58], [-4.41, 6.24, 8.91], [-2.2, 10.88, 8.91], [-4.41, 9.36, 8.89], [-2.2, 9.35, 11.16], [-4.41, 7.79, 11.16], [-2.2, 6.23, 11.16], [0.0, 6.23, 13.36], [-2.2, 10.91, 13.36], [-4.41, 9.35, 13.36], [-2.2, 9.35, 15.56], [-4.41, 7.79, 15.56], [-2.2, 6.23, 15.56], [-4.41, 6.23, 17.77], [-2.2, 10.91, 17.77], [0.0, 9.35, 17.77], [-2.2, 9.35, 19.97], [0.0, 7.79, 19.97], [-2.2, 6.23, 19.97], [-4.4, 6.24, 22.21], [-6.61, 4.68, 22.17], [-4.39, 9.35, 22.15], [-2.23, 9.33, 24.39], [-4.41, 7.76, 24.44], [-2.23, 6.23, 24.47], [-4.74, 6.49, 27.12], [-6.64, 4.64, 26.46], [-4.44, 9.5, 26.55], [2.2, 3.17, 6.64], [-4.41, 7.72, 6.84], [2.2, 6.29, 6.58], [0.0, 0.0, 8.91], [2.2, 4.65, 8.91], [-0.0, 3.13, 8.89], [-6.61, 9.35, 11.16], [0.0, 1.56, 11.16], [-6.61, 6.23, 11.16], [-4.41, 6.23, 13.36], [2.2, 4.67, 13.36], [0.0, 3.12, 13.36], [2.2, 3.12, 15.56], [0.0, 1.56, 15.56], [-6.61, 6.23, 15.56], [0.0, 0.0, 17.77], [2.2, 4.67, 17.77], [-4.41, 9.35, 17.77], [2.2, 3.12, 19.97], [-4.41, 7.79, 19.97], [-6.61, 6.23, 19.97], [0.01, -0.0, 22.18], [2.2, 4.7, 22.15], [-0.01, 3.12, 22.16], [-6.56, 9.3, 24.3], [-0.01, 1.57, 24.41], [-6.62, 6.21, 24.39], [-0.11, 0.12, 27.41], [2.16, 4.65, 26.38], [0.04, 3.34, 26.29], [-2.21, 3.17, 6.64], [-0.0, 1.49, 6.84], [-2.2, 6.29, 6.58], [0.0, 6.24, 8.91], [-2.2, 4.65, 8.91], [-4.41, 3.13, 8.89], [-2.2, 3.12, 11.16], [0.0, 7.79, 11.16], [2.2, 6.23, 11.16], [0.0, 0.0, 13.36], [-2.2, 4.67, 13.36], [0.0, 9.35, 13.36], [-2.2, 3.12, 15.56], [0.0, 7.79, 15.56], [2.2, 6.23, 15.56], [0.0, 6.23, 17.77], [-2.2, 4.67, 17.77], [0.0, 3.12, 17.77], [-2.2, 3.12, 19.97], [0.0, 1.56, 19.97], [2.2, 6.23, 19.97], [-0.02, 6.26, 22.22], [-2.2, 4.69, 22.18], [-0.01, 9.36, 22.17], [-2.24, 3.1, 24.36], [-0.01, 7.86, 24.44], [2.23, 6.24, 24.35], [0.17, 6.57, 26.87], [-2.16, 4.67, 26.53], [-4.39, 3.44, 26.6], [-6.94, 5.18, 44.33], [-4.73, 8.29, 44.33], [1.22, 1.75, 44.53], [2.53, 5.49, 44.53], [-5.36, 10.14, 44.48], [0.3, 3.33, 44.49], [-0.58, 2.09, 44.49], [-4.48, 11.39, 44.49], [-0.33, 0.51, 43.03], [1.88, 3.62, 43.02], [-0.76, 3.15, 42.95], [-4.3, 10.33, 42.95], [1.16, 5.53, 43.06], [-6.23, 7.94, 43.06], [-7.11, 6.7, 43.06], [2.04, 6.77, 43.06], [-6.94, 5.18, 41.39], [-4.73, 8.3, 41.4], [-7.34, 7.8, 41.46], [2.28, 5.67, 41.46], [-5.52, 10.25, 41.44], [0.46, 3.22, 41.44], [-0.43, 1.98, 41.44], [-4.63, 11.5, 41.44], [-0.33, 0.51, 39.91], [1.88, 3.62, 39.91], [-0.69, 3.1, 39.91], [-4.37, 10.38, 39.91], [1.04, 5.61, 39.91], [-6.1, 7.87, 39.91], [-7.03, 6.64, 39.91], [1.97, 6.84, 39.91], [-6.94, 5.18, 38.36], [-4.73, 8.3, 38.36], [-7.3, 7.78, 38.36], [2.24, 5.7, 38.36], [-5.57, 10.28, 38.36], [0.51, 3.19, 38.36], [-0.42, 1.97, 38.36], [-4.64, 11.51, 38.36], [-0.33, 0.51, 36.81], [1.88, 3.62, 36.81], [-0.69, 3.1, 36.81], [-4.37, 10.38, 36.81], [1.04, 5.61, 36.81], [-6.1, 7.87, 36.81], [-7.03, 6.64, 36.81], [1.97, 6.84, 36.81], [-6.94, 5.18, 35.26], [-4.73, 8.3, 35.26], [-7.3, 7.78, 35.26], [2.24, 5.7, 35.26], [-5.57, 10.28, 35.26], [0.51, 3.19, 35.26], [-0.42, 1.97, 35.26], [-4.64, 11.51, 35.26], [-0.33, 0.51, 33.72], [1.88, 3.62, 33.71], [-0.69, 3.1, 33.72], [-4.37, 10.38, 33.71], [1.04, 5.61, 33.71], [-6.1, 7.87, 33.71], [-7.03, 6.64, 33.71], [1.97, 6.84, 33.72], [-6.87, 5.24, 32.17], [-4.77, 8.32, 32.23], [-7.33, 7.78, 32.2], [2.27, 5.7, 32.14], [-5.5, 10.28, 32.13], [0.46, 3.19, 32.24], [-0.42, 1.94, 32.19], [-4.63, 11.54, 32.23], [-0.21, 0.46, 30.53], [1.7, 3.51, 30.79], [-0.84, 2.96, 30.64], [-4.21, 10.46, 30.68], [1.04, 5.51, 30.57], [-6.02, 8.05, 30.68], [-6.88, 6.78, 30.68], [1.9, 6.77, 30.61], [-2.42, 1.84, 28.71], [-0.38, 4.77, 29.18], [-7.12, 7.85, 29.03], [2.41, 5.48, 29.22], [-4.57, 11.52, 29.24], [0.48, 3.07, 29.32], [-0.32, 1.82, 29.09], [2.13, 6.36, 27.64], [-2.53, 2.06, 44.33], [-0.33, 5.18, 44.33], [-3.19, 4.86, 44.53], [-1.88, 8.61, 44.53], [-0.96, 7.03, 44.48], [-4.11, 6.45, 44.49], [-4.99, 5.21, 44.49], [-0.08, 8.27, 44.49], [-4.74, 3.62, 43.03], [-2.53, 6.74, 43.02], [-5.17, 6.27, 42.95], [0.11, 7.21, 42.95], [-3.24, 8.65, 43.06], [-1.82, 4.83, 43.06], [-2.7, 3.59, 43.06], [-2.37, 9.89, 43.06], [-2.53, 2.06, 41.39], [-0.32, 5.18, 41.4], [-2.93, 4.68, 41.46], [-2.13, 8.79, 41.46], [-1.12, 7.14, 41.44], [-3.95, 6.34, 41.44], [-4.84, 5.1, 41.44], [-0.22, 8.38, 41.44], [-4.74, 3.62, 39.91], [-2.53, 6.74, 39.91], [-5.1, 6.22, 39.91], [0.04, 7.26, 39.91], [-3.37, 8.72, 39.91], [-1.7, 4.75, 39.91], [-2.62, 3.52, 39.91], [-2.44, 9.95, 39.91], [-2.53, 2.07, 38.36], [-0.33, 5.18, 38.36], [-2.89, 4.66, 38.36], [-2.16, 8.82, 38.36], [-1.16, 7.16, 38.36], [-3.9, 6.31, 38.36], [-4.83, 5.08, 38.36], [-0.23, 8.39, 38.36], [-4.74, 3.62, 36.81], [-2.53, 6.74, 36.81], [-5.1, 6.22, 36.81], [0.04, 7.26, 36.81], [-3.37, 8.72, 36.81], [-1.7, 4.75, 36.81], [-2.62, 3.52, 36.81], [-2.44, 9.95, 36.81], [-2.53, 2.07, 35.26], [-0.33, 5.18, 35.26], [-2.89, 4.66, 35.26], [-2.16, 8.82, 35.26], [-1.16, 7.16, 35.26], [-3.9, 6.31, 35.26], [-4.83, 5.08, 35.26], [-0.23, 8.39, 35.26], [-4.74, 3.62, 33.72], [-2.53, 6.74, 33.71], [-5.1, 6.22, 33.72], [0.04, 7.26, 33.71], [-3.37, 8.72, 33.71], [-1.7, 4.75, 33.71], [-2.62, 3.52, 33.71], [-2.44, 9.95, 33.72], [-2.58, 2.0, 32.14], [-0.33, 5.17, 32.12], [-2.9, 4.65, 32.16], [-2.11, 8.86, 32.14], [-1.11, 7.14, 32.04], [-3.91, 6.38, 32.2], [-4.78, 5.13, 32.1], [-0.22, 8.38, 32.06], [-4.71, 3.58, 30.61], [-2.68, 6.8, 30.73], [-5.05, 6.35, 30.55], [0.1, 7.25, 30.35], [-3.06, 8.85, 30.48], [-1.76, 4.76, 30.66], [-2.68, 3.55, 30.51], [-2.26, 10.12, 30.65], [-7.09, 5.16, 29.18], [-4.44, 8.42, 29.29], [-2.78, 5.06, 29.01], [-2.0, 7.65, 28.41], [-1.4, 5.84, 28.03], [-3.9, 6.61, 29.08], [-6.72, 6.39, 27.77], [-0.04, 8.24, 28.34]], "largest_force_eV_per_A": 0.055}, "notes_on_the_results": {"warnings": ["The joined cell has next to no gap in r²SCAN, so the offsets depend on how the states there are filled.", "The joined cell has rearranged, moving an atom of O in LiO by 2.7 Å, and another search could end elsewhere.", "The crystals have begun to react or mix, and the values include that. These atoms have lost at least half of their shortest bonds to their own crystal, and are bonded to the other: 5 O of LiO (from O to Tm) and 1 O of LiO (from O to Ni)."]}, "run_times": ["structure search with the learned potential PET-MAD and D3 (266 atoms): 812 s on 16 vCPUs (Intel Xeon).", "r²SCAN+rVV10 potentials and edges of a bulk crystal in our DFT code, 2 runs (3 to 8 atoms): 4 to 7 s each on 16 vCPUs (AMD EPYC).", "HSE06 band edges of a bulk crystal in our DFT code (3 atoms): 15 s on 16 vCPUs (AMD EPYC).", "HSE06 band edges of a bulk crystal in our DFT code (8 atoms): 3 s on 16 vCPUs (AMD EPYC).", "r²SCAN+rVV10 relaxation of a slab in our DFT code, 3 runs (90 to 266 atoms): 112 to 1,883 s each on 16 vCPUs (Intel Xeon).", "r²SCAN+rVV10 single point of a slab in our DFT code, 3 runs (90 to 266 atoms): 87 to 435 s each on 16 vCPUs (Intel Xeon)."]}